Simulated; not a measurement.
{"series": "The size of Se on a site of Si in crystals with a gap, at the charge +1", "what_changes": "the host", "about": "These values are gathered from the members' own records, and the series may have further members that aren't given here. A pair of members is compared in the methods that have both. The methods disagree on it if two put it in opposite orders, each by more than any stated margin, and it's otherwise too close to tell if one is within that margin. Signs are counted likewise. A percentage is null where the mean size is within the margin. Agreement between methods doesn't show that they're right.", "quantities": [{"quantity": "the relaxation volume with the Fermi level tied to the conduction band's edge, in Å³", "methods_and_checks": ["Plane-wave PAW DFT, from supercells' stresses, with each method on its own lattice. Against measurements, and as a share of their mean size, HSE06 missed the volumes of 12 dopants in Si, Ge, GaAs and diamond by 20% on average, the pressure shifts of 16 levels in Si, Ge, GaAs and InP by 19%, and the traceless dipoles of 6 defects in Si and diamond by 26%, with every clear sign right. Most of those levels' shifts are largely the band's own. No other host was checked, and so no oxide or nitride."], "members": [{"member": "SiGe ordered as zinc blende", "HSE06": 6.5, "DD-r²SCAN": 6.9, "r²SCAN": 7.0}, {"member": "silicon", "HSE06": 2.3, "DD-r²SCAN": 2.7, "r²SCAN": 2.7}], "agreement": {"margin": 0.7, "all methods": {"on_each_member's_sign": {"agree": 2, "disagree": 0}, "on_each_pair's_order": {"agree": 1, "disagree": 0}}, "DD-r²SCAN against HSE06": {"on_each_member's_sign": {"agree": 2, "disagree": 0}, "on_each_pair's_order": {"agree": 1, "disagree": 0}, "mean_difference": 0.4, "mean_absolute_difference_as_percent_of_the_mean_size": 9.1, "mean_absolute_difference_in_changes_between_members_as_percent_of_their_mean_size": 0.0}, "r²SCAN against HSE06": {"on_each_member's_sign": {"agree": 2, "disagree": 0}, "on_each_pair's_order": {"agree": 1, "disagree": 0}, "mean_difference": 0.45, "mean_absolute_difference_as_percent_of_the_mean_size": 10.2, "mean_absolute_difference_in_changes_between_members_as_percent_of_their_mean_size": 2.4}}}]}